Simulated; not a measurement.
{"material": "P2₁/m Bi₂In₄S₉(001) on R-3m KLaO₂(10-14)", "family": "junctions of semiconductors and insulators", "design": {"substrate": "KLaO2", "film": "Bi2In4S9", "fit": 1}, "method": "One abrupt interface between two stoichiometric slabs in vacuum, at 0 K, with the film strained to the substrate. Indices are on the axes of each space group's standard setting. Each crystal was relaxed beforehand in r²SCAN+rVV10 in VASP. The learned potential PET-MAD ranked its faces and endings, and with D3 chose the arrangement, and but for magnetic metals and some other magnets set the film's thinning and inner displacements and each slab's far face, which DFT holds as they are. r²SCAN+rVV10 in our DFT code (PAW, 480 eV, dipole correction) relaxed up to 6 Å on each side of the interface, and the same atoms of each slab alone, for up to three pairs of endings. The values are those of the pair with the highest work of separation less the cost of its two cuts, which is the potential's less what the bare slabs gain in DFT. Band edges are those of the unstrained bulk crystals in HSE06, plus any spin–orbit shift from r²SCAN in VASP, lined up by the atoms' potentials in each slab's middle, and followed to the interface along any field there.", "check_against_measurements": {"summary": "The valence offsets were compared with published measurements on 103 pairs, whatever face was measured, and the conduction offsets on 40, many of them derived from measured gaps. They were 0.91 and 0.93 eV off (root mean square). Half of the valence offsets were within 0.38 eV, but 19 missed by over 1 eV, and the worst by 3.9 eV. Sorted afterwards, those with a face that is said to be made neutral by a partly filled plane, or with a warning of a field, did no better than predicting no change, and those with a gap of over 6 eV were about 1.2 eV off. The work and the dipole are unchecked. About a fifth of the library was added after this comparison: most of its magnets, ordered alloys and semimetals, every crystal of over 24 atoms, and those with Pr, Nd or a noble gas.", "properties": {"valence offset": {"bar": "missed, with a mean error in a change of 0.92 eV, against a bar of 0.35 and 1.76 for predicting no change", "least_change_taken_as_resolved": "0.95 eV"}, "conduction offset": {"bar": "missed, with a mean error in a change of 0.70 eV, against a bar of 0.35 and 1.42 for predicting no change", "least_change_taken_as_resolved": "0.95 eV"}}}, "warnings": ["Only those faces of Bi₂In₄S₉ that have small cells were tried, so it may have one of lower energy.", "Nothing tests how far the two crystals would react in time, or whether this interface could be grown. Other faces, endings or oxygen contents can give very different values."], "caution": "Some of these results are doubtful; see the notes after them.", "substrate": {"formula": "KLaO2", "space_group": "R-3m", "lattice_lengths_A": [3.703, 3.703, 18.497], "face": "(10-14)", "cells_in_the_ending": 1, "outer_planes_before_relaxing": "KLaO, O at 0.4 Å, KLaO at 2.8 Å", "on_the_relaxed_bare_face": "each element's outermost atom lies at a depth of 0.0 Å for K, 0.1 Å for O and 0.1 Å for La", "hse06_gap_eV": 5.13, "r2scan_rvv10_gap_without_spin_orbit_coupling_eV": 4.18, "spin_orbit_coupling_included": true, "bare_ionisation_energy_eV": 4.73, "bare_electron_affinity_eV": -0.4}, "film": {"formula": "Bi2In4S9", "space_group": "P2_1/m", "lattice_lengths_A": [11.127, 3.925, 16.244], "face": "(001)", "cells_in_the_ending": 1, "outer_planes_before_relaxing": "Bi, InS₂ at 0.3 Å, S at 0.7 Å, S at 2.6 Å", "on_the_relaxed_bare_face": "each element's outermost atom lies at a depth of 0.0 Å for S, 0.5 Å for Bi and 0.9 Å for In", "note": "The lattice lengths are the unstrained crystal's, and the bare levels the strained film's.", "hse06_gap_eV": 2.3, "r2scan_rvv10_gap_without_spin_orbit_coupling_eV": 2.06, "spin_orbit_coupling_included": true, "bare_ionisation_energy_eV": 6.2, "bare_electron_affinity_eV": 3.9}, "fit": "2 cells of Bi₂In₄S₉(001) on 3 of KLaO₂(10-14), with [010] along [20-2-1], in 83.4 Å² and 204 atoms; the film is strained by −0.1% and −4.4% in the plane and +2.4% along its normal", "values": {"valence_offset_eV": 0.46, "conduction_offset_eV": -2.37, "work_of_separation_J_per_m2": 0.73, "shortest_distance_across_A": 2.25, "interface_dipole_eV": 1.93, "alignment": "straddling (type I), with the lower conduction edge in Bi₂In₄S₉ and the higher valence edge in Bi₂In₄S₉"}, "standard_errors": {}, "definitions": {"valence_offset_eV": "The film's valence edge less the substrate's.", "conduction_offset_eV": "The film's conduction edge less the substrate's.", "work_of_separation_J_per_m2": "The energy to part the interface into two relaxed slabs, with the film still strained.", "shortest_distance_across_A": "The shortest distance between an atom of the substrate and one of the film.", "interface_dipole_eV": "How far joining raises the film's levels against the substrate's, from where a common vacuum level puts them."}, "search": ["the learned potential PET-MAD, with D3's dispersion, relaxed 48 placings of 3 pairs of endings, and has a work of separation of 0.83 J/m² for this one", "KLaO₂ ends, before relaxing and in one cell of its face, in KLaO, O at 0.4 Å, KLaO at 2.8 Å", "Bi₂In₄S₉ ends, before relaxing and in one cell of its face, in Bi, InS₂ at 0.3 Å, S at 0.7 Å, S at 2.6 Å"], "other_endings": ["in the same DFT with Bi₂In₄S₉ ending in S, BiS at 0.4 Å, In at 0.8 Å, S at 1.8 Å, which ranks 0.11 J/m² behind: valence offset −0.01 eV, conduction offset −2.84 eV, dipole +1.69 eV and work of separation 0.52 J/m², with a bare ionisation energy of 6.44 eV for Bi₂In₄S₉ and Bi–O nearest across (its joined cell's furthest atom, of O, moved 0.83 Å)", "in the same DFT with Bi₂In₄S₉ ending in Bi, S at 0.3 Å, S at 2.6 Å, InS at 3.0 Å (the cut goes through a plane of InS₂, and leaves it partly filled, with S), which ranks 0.40 J/m² behind: valence offset +1.61 eV, conduction offset −1.21 eV, dipole +1.74 eV and work of separation 0.33 J/m², with a bare ionisation energy of 4.85 eV for Bi₂In₄S₉ and Bi–O nearest across (its joined cell's furthest atom, of Bi, moved 1.56 Å; less sure, for a rearranged joined cell and a rearranged bare slab)"], "bonding": "shortest distance across 2.25 Å (Bi–O, the film's atom first); contacts within 1.17 times their covalent radii and 0.7 Å of both atoms' shortest: Bi–O 2.4 per nm² at 2.25–2.34 Å, S–K 3.6 per nm² at 3.01–3.28 Å, S–La 3.6 per nm² at 3.01–3.04 Å", "structure": {"cell_A": [[0.0, 7.503, 0.0], [-11.11, 0.0, 0.0], [0.0, 0.0, 64.0]], "symbols": "O K La O O K La O O K La O O K La O O K La O O K La O O K La O O K La O O K La O O K La O O K La O O K La O O K La O O K La O O K La O O K La O O K La O O K La O O K La O O K La O O K La O In S S S In S In Bi S S S S Bi In S In S S S In Bi S S In S S In S S Bi In S S S In S In Bi S S S S Bi In S In S S S In Bi S S In S S In S S Bi In S S S In S In Bi S S S S Bi In S In S S S In Bi S S In S S In S S Bi In S S S In S In Bi S S S S Bi In S In S S S In Bi S S In S S In S S Bi", "substrate_atoms": 84, "positions_from_the_learned_potential_A": [[-5.56, 6.31, 6.93], [-3.7, 4.12, 6.84], [-3.7, 0.26, 7.0], [-5.56, 1.93, 7.18], [-7.4, 0.55, 9.33], [-5.55, 5.88, 9.6], [-5.56, 2.17, 9.54], [-3.7, 3.74, 9.78], [-5.55, 2.35, 12.01], [-3.7, 0.19, 12.21], [-3.7, 3.94, 12.21], [-5.55, 5.54, 12.4], [-7.41, 4.18, 14.65], [-5.55, 2.02, 14.84], [-5.55, 5.77, 14.84], [-3.7, 7.37, 15.04], [-5.55, 6.01, 17.28], [-3.7, 3.85, 17.48], [-3.7, 0.1, 17.48], [-5.55, 1.69, 17.67], [-7.4, 0.29, 19.86], [-5.56, 5.63, 20.06], [-5.56, 1.9, 20.12], [-3.67, 3.48, 20.36], [-5.55, 2.11, 22.44], [-7.35, 7.41, 22.81], [-7.41, 3.77, 22.77], [-5.54, 5.18, 22.6], [-1.85, 6.31, 6.93], [-11.11, 4.12, 6.84], [-0.0, 0.26, 7.0], [-1.85, 1.93, 7.18], [-3.7, 0.55, 9.33], [-1.85, 5.88, 9.6], [-1.85, 2.17, 9.54], [-0.0, 3.74, 9.78], [-1.85, 2.35, 12.01], [-0.0, 0.19, 12.21], [-0.0, 3.94, 12.21], [-1.85, 5.54, 12.4], [-3.7, 4.18, 14.65], [-1.85, 2.02, 14.84], [-1.85, 5.77, 14.84], [-0.0, 7.37, 15.04], [-1.85, 6.01, 17.28], [-0.0, 3.85, 17.48], [-0.0, 0.1, 17.48], [-1.85, 1.69, 17.67], [-3.7, 0.28, 19.88], [-1.85, 5.66, 20.21], [-1.85, 1.86, 20.2], [-0.03, 3.48, 20.33], [-1.85, 2.12, 22.56], [-3.92, 7.4, 22.96], [-3.82, 3.69, 22.76], [-1.89, 5.28, 23.28], [-9.26, 6.31, 6.93], [-7.4, 4.12, 6.84], [-7.41, 0.26, 7.0], [-9.26, 1.93, 7.18], [-11.11, 0.55, 9.33], [-9.26, 5.88, 9.6], [-9.26, 2.17, 9.54], [-7.41, 3.74, 9.78], [-9.26, 2.35, 12.01], [-7.41, 0.19, 12.21], [-7.41, 3.94, 12.21], [-9.26, 5.54, 12.4], [-11.11, 4.18, 14.65], [-9.26, 2.02, 14.84], [-9.26, 5.77, 14.84], [-7.41, 7.37, 15.04], [-9.26, 6.01, 17.28], [-7.41, 3.85, 17.48], [-7.41, 0.1, 17.48], [-9.26, 1.69, 17.67], [-0.0, 0.27, 19.88], [-9.24, 5.64, 20.08], [-9.25, 1.89, 20.13], [-7.41, 3.45, 20.27], [-9.27, 2.12, 22.46], [-10.85, 7.44, 23.04], [-11.03, 3.71, 22.73], [-9.27, 5.2, 22.66], [-9.54, 6.69, 56.9], [-0.86, 2.22, 57.16], [-8.01, 1.09, 57.1], [-3.98, 7.41, 55.44], [-1.42, 0.28, 55.49], [-10.11, 7.28, 54.49], [-8.49, 1.59, 53.84], [-4.24, 1.77, 53.55], [-1.67, 1.75, 53.38], [-6.89, 7.23, 53.11], [-9.6, 1.68, 51.54], [-3.71, 7.31, 51.14], [-1.05, 7.36, 50.98], [-8.04, 7.32, 50.66], [-6.56, 1.71, 49.59], [-3.99, 1.69, 49.24], [-1.35, 1.72, 49.14], [-9.37, 7.31, 48.27], [-3.98, 7.32, 47.56], [-8.01, 1.68, 47.47], [-0.98, 7.33, 45.67], [-6.81, 1.71, 45.34], [-10.24, 1.71, 45.28], [-5.09, 7.33, 45.29], [-3.15, 1.69, 44.87], [-1.0, 7.33, 43.05], [-10.17, 1.68, 42.63], [-5.02, 7.31, 42.63], [-8.45, 7.31, 42.57], [-3.17, 1.68, 42.25], [-7.24, 7.34, 40.45], [-0.17, 1.71, 40.36], [-5.88, 1.71, 39.65], [-2.8, 7.31, 38.79], [-0.15, 7.33, 38.68], [-8.69, 7.31, 38.33], [-7.22, 1.7, 37.26], [-3.09, 1.67, 36.94], [-0.43, 1.71, 36.77], [-5.65, 7.34, 36.38], [-8.39, 1.68, 34.95], [-2.5, 7.31, 34.55], [-10.95, 7.36, 34.39], [-6.82, 7.32, 34.06], [-5.35, 1.71, 33.0], [-2.78, 1.69, 32.64], [-0.13, 1.72, 32.54], [-8.16, 7.31, 31.68], [-2.76, 7.32, 30.97], [-6.79, 1.68, 30.87], [-10.92, 7.33, 29.03], [-5.57, 1.72, 28.75], [-9.19, 1.83, 28.88], [-3.87, 7.32, 28.71], [-1.83, 1.83, 28.37], [-10.82, 7.35, 26.35], [-8.76, 1.71, 26.4], [-3.73, 7.33, 26.11], [-7.38, 7.27, 25.82], [-1.84, 1.71, 25.79], [-9.54, 2.93, 56.9], [-0.86, 5.97, 57.16], [-8.01, 4.84, 57.1], [-3.98, 3.66, 55.44], [-1.42, 4.04, 55.49], [-10.11, 3.53, 54.49], [-8.49, 5.34, 53.84], [-4.24, 5.53, 53.55], [-1.67, 5.5, 53.38], [-6.89, 3.48, 53.11], [-9.6, 5.43, 51.54], [-3.71, 3.56, 51.14], [-1.05, 3.61, 50.98], [-8.04, 3.57, 50.66], [-6.56, 5.46, 49.59], [-3.99, 5.44, 49.24], [-1.35, 5.47, 49.14], [-9.37, 3.56, 48.27], [-3.98, 3.56, 47.56], [-8.01, 5.44, 47.47], [-0.98, 3.58, 45.67], [-6.81, 5.46, 45.34], [-10.24, 5.46, 45.28], [-5.09, 3.58, 45.29], [-3.15, 5.45, 44.87], [-1.0, 3.58, 43.05], [-10.17, 5.44, 42.63], [-5.02, 3.56, 42.63], [-8.45, 3.56, 42.57], [-3.17, 5.43, 42.25], [-7.24, 3.58, 40.45], [-0.17, 5.46, 40.36], [-5.88, 5.46, 39.65], [-2.8, 3.56, 38.79], [-0.15, 3.58, 38.68], [-8.69, 3.56, 38.33], [-7.22, 5.45, 37.26], [-3.09, 5.42, 36.94], [-0.43, 5.46, 36.77], [-5.65, 3.59, 36.38], [-8.39, 5.43, 34.95], [-2.5, 3.56, 34.55], [-10.95, 3.61, 34.39], [-6.82, 3.57, 34.06], [-5.35, 5.46, 33.0], [-2.78, 5.44, 32.64], [-0.13, 5.47, 32.54], [-8.16, 3.56, 31.68], [-2.76, 3.56, 30.97], [-6.79, 5.44, 30.87], [-0.01, 3.63, 29.72], [-5.61, 5.46, 28.73], [-9.19, 5.34, 28.87], [-3.86, 3.62, 28.63], [-1.77, 5.3, 28.4], [-10.71, 3.56, 25.76], [-8.79, 5.33, 26.35], [-3.75, 3.58, 25.91], [-7.2, 3.52, 25.8], [-1.82, 5.41, 25.56]], "relaxed_positions_A": [[-5.56, 6.31, 6.93], [-3.7, 4.12, 6.84], [-3.7, 0.26, 7.0], [-5.56, 1.93, 7.18], [-7.4, 0.55, 9.33], [-5.55, 5.88, 9.6], [-5.56, 2.17, 9.54], [-3.7, 3.74, 9.78], [-5.55, 2.35, 12.01], [-3.7, 0.19, 12.21], [-3.7, 3.94, 12.21], [-5.55, 5.54, 12.4], [-7.41, 4.18, 14.65], [-5.55, 2.02, 14.84], [-5.55, 5.77, 14.84], [-3.7, 7.37, 15.04], [-5.55, 6.01, 17.28], [-3.7, 3.85, 17.48], [-3.7, 0.1, 17.48], [-5.55, 1.69, 17.67], [-7.41, 0.34, 19.89], [-5.58, 5.66, 20.04], [-5.57, 1.93, 20.11], [-3.61, 3.48, 20.4], [-5.56, 2.19, 22.44], [-7.37, 7.47, 22.78], [-7.41, 3.81, 22.77], [-5.56, 5.24, 22.57], [-1.85, 6.31, 6.93], [-11.11, 4.12, 6.84], [-0.0, 0.26, 7.0], [-1.85, 1.93, 7.18], [-3.7, 0.55, 9.33], [-1.85, 5.88, 9.6], [-1.85, 2.17, 9.54], [-0.0, 3.74, 9.78], [-1.85, 2.35, 12.01], [0.0, 0.19, 12.21], [0.0, 3.94, 12.21], [-1.85, 5.54, 12.4], [-3.7, 4.18, 14.65], [-1.85, 2.02, 14.84], [-1.85, 5.77, 14.84], [0.0, 7.37, 15.04], [-1.85, 6.01, 17.28], [0.0, 3.85, 17.48], [0.0, 0.1, 17.48], [-1.85, 1.69, 17.67], [-3.68, 0.32, 19.92], [-1.87, 5.68, 20.18], [-1.86, 1.85, 20.15], [-0.09, 3.49, 20.37], [-1.88, 2.09, 23.05], [-4.0, 7.46, 22.95], [-3.86, 3.78, 22.77], [-1.89, 5.37, 23.23], [-9.26, 6.31, 6.93], [-7.4, 4.12, 6.84], [-7.41, 0.26, 7.0], [-9.26, 1.93, 7.18], [-11.11, 0.55, 9.33], [-9.26, 5.88, 9.6], [-9.26, 2.17, 9.54], [-7.41, 3.74, 9.78], [-9.26, 2.35, 12.01], [-7.41, 0.19, 12.21], [-7.41, 3.94, 12.21], [-9.26, 5.54, 12.4], [-11.11, 4.18, 14.65], [-9.26, 2.02, 14.84], [-9.26, 5.77, 14.84], [-7.41, 7.37, 15.04], [-9.26, 6.01, 17.28], [-7.41, 3.85, 17.48], [-7.41, 0.1, 17.48], [-9.26, 1.69, 17.67], [-0.03, 0.31, 19.93], [-9.23, 5.67, 20.06], [-9.25, 1.92, 20.12], [-7.42, 3.5, 20.28], [-9.29, 2.19, 22.46], [-10.85, 7.49, 22.96], [-10.99, 3.8, 22.73], [-9.28, 5.28, 22.64], [-9.47, 6.71, 56.86], [-0.79, 2.25, 57.13], [-7.94, 1.11, 57.06], [-3.9, 7.44, 55.4], [-1.35, 0.31, 55.45], [-10.04, 7.3, 54.45], [-8.42, 1.61, 53.8], [-4.17, 1.8, 53.52], [-1.6, 1.77, 53.34], [-6.81, 7.26, 53.08], [-9.53, 1.7, 51.51], [-3.64, 7.34, 51.1], [-0.98, 7.38, 50.95], [-7.97, 7.34, 50.62], [-6.49, 1.74, 49.56], [-3.92, 1.71, 49.2], [-1.27, 1.74, 49.1], [-9.3, 7.34, 48.23], [-3.91, 7.34, 47.52], [-7.93, 1.71, 47.43], [-0.91, 7.36, 45.63], [-6.74, 1.73, 45.3], [-10.17, 1.73, 45.25], [-5.02, 7.36, 45.25], [-3.08, 1.72, 44.83], [-0.93, 7.35, 43.02], [-10.1, 1.71, 42.59], [-4.95, 7.34, 42.6], [-8.38, 7.34, 42.54], [-3.1, 1.7, 42.22], [-7.17, 7.36, 40.42], [-0.1, 1.73, 40.32], [-5.81, 1.73, 39.61], [-2.73, 7.33, 38.75], [-0.08, 7.36, 38.64], [-8.62, 7.34, 38.29], [-7.15, 1.73, 37.23], [-3.02, 1.69, 36.91], [-0.36, 1.73, 36.74], [-5.58, 7.37, 36.35], [-8.32, 1.7, 34.91], [-2.43, 7.34, 34.51], [-10.88, 7.38, 34.35], [-6.75, 7.34, 34.03], [-5.28, 1.74, 32.96], [-2.71, 1.71, 32.61], [-0.06, 1.74, 32.51], [-8.08, 7.34, 31.64], [-2.69, 7.34, 30.93], [-6.72, 1.71, 30.84], [-10.86, 7.34, 28.87], [-5.48, 1.71, 28.71], [-9.13, 1.84, 28.82], [-3.74, 7.34, 28.63], [-1.75, 1.86, 28.23], [-10.71, 7.33, 26.23], [-8.7, 1.83, 26.32], [-3.68, 7.35, 26.03], [-7.29, 7.41, 25.79], [-1.8, 1.81, 25.37], [-9.47, 2.96, 56.86], [-0.79, 6.0, 57.13], [-7.94, 4.86, 57.06], [-3.9, 3.69, 55.4], [-1.35, 4.06, 55.45], [-10.04, 3.55, 54.45], [-8.42, 5.37, 53.8], [-4.17, 5.55, 53.52], [-1.6, 5.52, 53.34], [-6.81, 3.5, 53.08], [-9.53, 5.45, 51.51], [-3.64, 3.58, 51.1], [-0.98, 3.63, 50.95], [-7.97, 3.59, 50.62], [-6.49, 5.49, 49.56], [-3.92, 5.46, 49.2], [-1.27, 5.49, 49.1], [-9.3, 3.59, 48.23], [-3.91, 3.59, 47.52], [-7.93, 5.46, 47.43], [-0.91, 3.61, 45.63], [-6.74, 5.48, 45.3], [-10.17, 5.48, 45.25], [-5.02, 3.61, 45.25], [-3.08, 5.47, 44.83], [-0.93, 3.6, 43.02], [-10.1, 5.46, 42.59], [-4.95, 3.58, 42.6], [-8.38, 3.59, 42.54], [-3.1, 5.46, 42.22], [-7.17, 3.61, 40.42], [-0.1, 5.48, 40.32], [-5.81, 5.48, 39.61], [-2.73, 3.58, 38.75], [-0.08, 3.61, 38.64], [-8.62, 3.59, 38.29], [-7.15, 5.48, 37.23], [-3.02, 5.45, 36.91], [-0.36, 5.49, 36.74], [-5.58, 3.62, 36.35], [-8.32, 5.45, 34.91], [-2.43, 3.58, 34.51], [-10.88, 3.63, 34.35], [-6.75, 3.59, 34.03], [-5.28, 5.49, 32.96], [-2.71, 5.46, 32.61], [-0.06, 5.49, 32.51], [-8.08, 3.59, 31.64], [-2.69, 3.59, 30.93], [-6.72, 5.46, 30.84], [-0.05, 3.58, 29.58], [-5.49, 5.47, 28.71], [-9.14, 5.34, 28.8], [-3.77, 3.59, 28.54], [-1.77, 5.33, 28.32], [-10.63, 3.55, 25.7], [-8.71, 5.47, 26.29], [-3.72, 3.59, 25.8], [-7.13, 3.66, 25.79], [-1.82, 5.49, 25.48]], "largest_force_eV_per_A": 0.068}, "notes_on_the_results": {"known_limit": "Our DFT code often warns that a k-mesh, which is shifted off Γ, lacks the crystal's symmetry. For 107 bulk crystals with that warning, the HSE06 gaps were within 0.1 eV of VASP's. Its effect on the slabs is untested. Bi₂In₄S₉'s gap here, which adds spin–orbit shifts from r²SCAN in VASP to HSE06's edges at a set of k-points, is probably wider than HSE06's own. "}, "run_times": ["structure search with the learned potential PET-MAD and D3 (204 atoms): 399 s on 16 vCPUs (Intel Xeon).", "r²SCAN+rVV10 potentials and edges of a bulk crystal in our DFT code, 2 runs (4 to 30 atoms): 4 to 28 s each on 16 vCPUs (AMD EPYC).", "HSE06 band edges of a bulk crystal in our DFT code (4 atoms): 6 s on 16 vCPUs (AMD EPYC).", "HSE06 band edges of a bulk crystal in our DFT code (30 atoms): 12 s on 60 vCPUs (AMD EPYC).", "r²SCAN+rVV10 relaxation of a slab in our DFT code, 7 runs (84 to 204 atoms): 64 to 2,198 s each on 16 vCPUs (AMD EPYC).", "r²SCAN+rVV10 single point of a slab in our DFT code, 7 runs (84 to 204 atoms): 59 to 828 s each on 16 vCPUs (AMD EPYC, Intel Xeon)."]}